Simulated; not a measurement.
{"formula": "Sc8Se", "space_group": "P-62m", "property": "plasma frequency and Fermi velocity", "method": {"name": "r²SCAN", "program": "The DFT code and BoltzTraP2 26.3.1", "known_error": "In our tests on 28 metals, its plasma frequencies missed the measured ones by 13% in the median and were mostly too high, most of all in the magnets Fe and FeSn, at 1.7 and 2.6 times the measured."}, "notes": ["BoltzTraP2 interpolated the bands from 100 irreducible k-points. The sums over the Fermi surface are at 300 K, without spin–orbit coupling. The plasma frequency is Drude's, unscreened. All electrons are taken to have one mean free path λ, which isn't calculated. Correlations that make electrons heavier are left out."], "values": {"plasma_frequency_eV": 2.4, "rms_fermi_velocity_1e5_m_per_s": 2.17, "resistivity_times_mean_free_path_1e-16_ohm_m2": 19.8, "lowest_plasma_frequency_eV": 1.49, "highest_plasma_frequency_eV": 3.59, "resistivity_times_mean_free_path_along_best_axis_1e-16_ohm_m2": 9.63, "resistivity_times_mean_free_path_along_worst_axis_1e-16_ohm_m2": 41.9}, "structure": {"cell": {"a": 8.313, "c": 3.511}, "sites": [["Sc", "2c", "1/3", "2/3", 0], ["Sc", "3f", 0.2629, 0, 0], ["Sc", "3g", 0.6053, 0, 0.5], ["Se", "1b", 0, 0, 0.5]], "relaxed_in": "r²SCAN", "starting_structure": "a guess, made by putting other elements into another crystal's structure, and relaxing or resizing it with learned potentials"}, "ground_state": {"method": "r²SCAN", "program": "dft", "energy_above_hull_meV_per_atom": 12, "magnetic_order": "none"}, "notes_on_the_results": {"notes": ["The plasma frequency is 1.49 eV in the ab plane and 3.59 along c, with a root mean square of 2.40.", "The resistivity times λ is 41.9 × 10⁻¹⁶ Ω m² in the ab plane and 9.63 along c, with a harmonic mean of 19.8."]}, "run_times": {"this_property": ["r²SCAN single point with band energies (9 atoms, 275 k-points, bands at 49 k-points): 23 s on 4 vCPUs (AMD EPYC).", "r²SCAN single point with band energies, 2 runs (9 atoms, 275 k-points): 8 s (bands at 100 k-points) and 14 s (bands at 320 k-points) on 16 vCPUs (AMD EPYC).", "BoltzTraP2, band interpolation and Boltzmann transport, 2 runs (9 atoms, 8 bands): 3 s (49 irreducible k-points) and 3 s (100 irreducible k-points) on 4 vCPUs (AMD EPYC).", "Together these used 7.8 vCPU-minutes."]}}